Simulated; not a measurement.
{"title": "Diffusion of S through IrSi, as an interstitial", "series": ["Light impurities in IrSi, between the sites", "S in silicides, between the sites"], "method": "Plane-wave PAW DFT in VASP 6.6.1, in a neutral periodic cell of the ideal crystal, of fixed size, with no spin–orbit coupling. The supercells have no spin, though PBEsol tested the guest's main structures for a moment. The learned potentials PET-OMat-S 1.0 and PET-MAD-S 1.6 proposed structures and shaped the optimiser's steps, and give none of the values. r²SCAN relaxed them with quicker settings: a coarse 2×2×2 k-mesh, a smearing of 0.2 eV, a cutoff of 400 eV, and softer PAW datasets, some with fewer semicore shells. Those also gave the guest's force constants, by central differences with the host held still. Its final energies are single points at 500 eV, with the recommended or harder datasets, on a 5×5×5 mesh in the coarse mesh's density (Harris's energy), extrapolated from a smearing of 0.1 eV to none. For those each structure was given any symmetry that it had within 0.1 Å, and stretched to those datasets' lattice, which was relaxed at 800 eV. r²SCAN+rVV10, PBEsol and RPBE gave single points at those structures on the coarse mesh, stretched to each one's own lattice (for r²SCAN+rVV10 only to first order, by the pressure), and take r²SCAN's correction for the mesh and its force constants. Each relaxed its own gases and elements.", "search": "Between them the potentials found 38 forms and tried 194 paths. r²SCAN's runs on those that could matter numbered 84 for single points, 1 for relaxations and 7 for searches for saddles. Each new saddle that converged was followed down to its ends. Twenty random cases were searched again, harder and from another seed but with the same potentials. They gave no path that was over 0.02 eV (1%) lower. The guest may push out a host atom that stays near, but the crystal has no other defect. In a real film, grain boundaries are often much faster than the lattice.", "definitions": "A migration barrier is the highest saddle of the lowest path found on which the guest can travel without end in those directions, over its lowest form. Directions are on the conventional cell's three axes. The diffusivity is a lone interstitial's, from harmonic transition-state theory for each hop found, summed over the crystal's network of them. It counts only the guest's own vibrations, and leaves out the host's, tunnelling, recrossing, expansion, melting and changes of phase. The theory fails where a barrier is under a few kT, and an error of 0.1 eV is 0.75 decades at 400 °C. The activation energy and D₀ are those of the tangent to ln D against 1/kT. The permeability is the interstitials' steady flux times a film's thickness, with 1 bar of each named gas on one side and no guest on the other. It assumes a dilute solution, surfaces in equilibrium with the gases, and that no compound of the guest forms, so under a reactive gas it's only a coefficient, to be scaled down to the guest's real activity. A relaxation volume is the defect's swelling of the crystal at a fixed shape: the rise in the cell's pressure times its volume, over the bulk modulus for an even scaling of the perfect crystal. A free crystal's can differ much where the crystal is anisotropic or its atoms shift under pressure, and a small one even in sign. The strain energy is roughly what the even swelling would release, and hasn't been taken off.", "known_errors": "We found no sound measurement for this sort of guest and host, so these values are unchecked. In tests, a still finer mesh moved barriers by up to 0.04 eV (3%) in eight cases, harder datasets at 600 eV by up to 0.01 eV (1%) in six, and a self-consistent density by as much in five. The fine mesh's own correction can be 0.2 eV (about 10%), so the path that the coarse one chose may not be quite the lowest. The cell's size wasn't tested. Relaxation volumes come from the coarse mesh, and were up to 12% off for five interstitials, and probably about 20% for copper's vacancy, though one doubtful test gave 50%. A hop that seemed to lie well under the highest had only one single point, which can miss its top.", "host": {"name": "IrSi", "structure": "MnP type", "space_group": "Pnma (62)", "r²SCAN lattice constants, Å": [5.548, 3.262, 6.273], "r²SCAN bulk modulus, under a uniform stretch with no relaxation, GPa": 263, "supercell": "96 sites, about 12 Å or more from their images", "formation energy, eV per atom": {"r²SCAN": -0.74, "r²SCAN+rVV10": -0.74, "PBEsol": -0.74, "RPBE": -0.68}, "r²SCAN mean Bader charges, e": {"Ir": -1.24, "Si": 1.24}}, "traps": "In r²SCAN, the Ir vacancy binds this guest by 2.27 eV. In r²SCAN, the Si vacancy binds this guest by 4.52 eV. With vacancies in equilibrium, r²SCAN has at most about 10^-8 of the guests as interstitials at 400 °C. So a measured diffusivity would be that much lower, unless the guest moves faster with vacancies, which wasn't calculated. Such traps lower the effective diffusivity, but not the steady permeation by interstitials.", "values": {"migration barrier within the (1 0 0) plane, eV": {"static": {"r²SCAN": 1.89, "r²SCAN+rVV10": 1.86, "PBEsol": 1.67, "RPBE": 1.64}, "with zero-point energies": {"r²SCAN": 1.86, "r²SCAN+rVV10": 1.83, "PBEsol": 1.63, "RPBE": 1.61}}, "migration barrier in all three dimensions, eV": {"static": {"r²SCAN": 1.89, "r²SCAN+rVV10": 1.88, "PBEsol": 1.68, "RPBE": 1.68}, "with zero-point energies": {"r²SCAN": 1.86, "r²SCAN+rVV10": 1.84, "PBEsol": 1.64, "RPBE": 1.64}}, "agreement": "r²SCAN, r²SCAN+rVV10, PBEsol and RPBE put the lowest static barrier from 1.64 to 1.89 eV, a spread of 13% of r²SCAN's value.", "diffusivity in the fastest direction": {"direction, in r²SCAN at 400 °C": "along [0 0 1]", "log₁₀ D, with D in m²/s": {"100 °C": {"r²SCAN": -31.1, "r²SCAN+rVV10": -30.7, "PBEsol": -28.1, "RPBE": -27.7}, "400 °C": {"r²SCAN": -19.8, "r²SCAN+rVV10": -19.6, "PBEsol": -18.2, "RPBE": -17.9}, "800 °C": {"r²SCAN": -14.6, "r²SCAN+rVV10": -14.5, "PBEsol": -13.6, "RPBE": -13.5}}, "activation energy at 400 °C, eV": {"r²SCAN": 1.86, "r²SCAN+rVV10": 1.83, "PBEsol": 1.63, "RPBE": 1.61}, "log₁₀ D₀ at 400 °C, with D₀ in m²/s": {"r²SCAN": -5.9, "r²SCAN+rVV10": -5.9, "PBEsol": -5.9, "RPBE": -5.9}}, "diffusivity in the slowest direction": {"direction, in r²SCAN at 400 °C": "along [0 1 0]", "log₁₀ D, with D in m²/s": {"100 °C": {"r²SCAN": -31.6, "r²SCAN+rVV10": -31.2, "PBEsol": -28.8, "RPBE": -28.5}, "400 °C": {"r²SCAN": -20.4, "r²SCAN+rVV10": -20.2, "PBEsol": -18.7, "RPBE": -18.6}, "800 °C": {"r²SCAN": -15.2, "r²SCAN+rVV10": -15.1, "PBEsol": -14.2, "RPBE": -14.0}}, "activation energy at 400 °C, eV": {"r²SCAN": 1.86, "r²SCAN+rVV10": 1.83, "PBEsol": 1.67, "RPBE": 1.65}, "log₁₀ D₀ at 400 °C, with D₀ in m²/s": {"r²SCAN": -6.4, "r²SCAN+rVV10": -6.5, "PBEsol": -6.3, "RPBE": -6.2}}, "log₁₀ of the permeability in the fastest direction, in atoms m⁻¹ s⁻¹": {"under S₂": {"100 °C": {"r²SCAN": -39.2, "r²SCAN+rVV10": -37.5, "PBEsol": -33.5, "RPBE": -37.9}, "400 °C": {"r²SCAN": -14.0, "r²SCAN+rVV10": -13.1, "PBEsol": -10.9, "RPBE": -13.2}, "800 °C": {"r²SCAN": -2.3, "r²SCAN+rVV10": -1.7, "PBEsol": -0.4, "RPBE": -1.8}}, "under H₂S and H₂": {"100 °C": {"r²SCAN": -47.1, "r²SCAN+rVV10": -45.4, "PBEsol": -43.4, "RPBE": -45.2}, "400 °C": {"r²SCAN": -17.3, "r²SCAN+rVV10": -16.4, "PBEsol": -15.3, "RPBE": -16.3}, "800 °C": {"r²SCAN": -3.4, "r²SCAN+rVV10": -2.9, "PBEsol": -2.2, "RPBE": -2.8}}}}, "the lowest form, in r²SCAN": {"form": "The guest lies 1.24 Å from the nearest site, which is one of Si. Site with no atom of its own within 0.7 Å: Si (1.2 Å from the guest). An atom of Si (2.1 Å from the guest) lies off the sites, or shares one.", "guest's nearest atoms' distances, Å": {"Si": [2.05], "Ir": [2.21, 2.21, 2.21]}, "guest's Bader charge, e": -0.74, "guest's Bader volume, Å³": 14.2, "quanta of the guest's vibrations, meV": [52, 59, 59], "relaxation volume, Å³": 19.8, "strain energy of the fixed cell, eV": 0.24, "atoms around the guest (x y z from it, Å)": "Si -2.05 0.00 -0.12; Ir 0.55 0.00 2.14; Ir 0.52 -2.00 -0.79; Ir 0.52 2.00 -0.79; Si 1.58 0.00 -2.18; Si 2.37 -1.71 0.98; Si 2.37 1.71 0.98; Ir -2.29 0.00 2.30; Ir -2.30 1.92 -1.36; Ir -2.30 -1.92 -1.36"}, "the highest saddle for travel within the (1 0 0) plane, in r²SCAN": {"on a hop in which": "an atom of Si moves 1.4 Å and the guest moves 1.22 Å", "form": "The guest lies 0.85 Å from the nearest site, which is one of Si. Site with no atom of its own within 0.7 Å: Si (0.9 Å from the guest). An atom of Si (2.1 Å from the guest) lies off the sites, or shares one.", "guest's nearest atoms' distances, Å": {"Si": [2.15, 2.31, 2.62], "Ir": [2.23, 2.29]}, "guest's Bader charge, e": -0.9, "guest's Bader volume, Å³": 15.1, "quanta of the guest's vibrations, meV": [31, 38, 56], "relaxation volume, Å³": 17.5, "strain energy of the fixed cell, eV": 0.19, "atoms around the guest (x y z from it, Å)": "Si -0.18 -2.05 0.62; Ir 0.84 1.16 -1.71; Ir -1.90 0.97 -0.84; Si 1.88 0.81 1.07; Si -0.14 2.61 0.09; Ir -1.90 -0.91 1.84; Ir 0.89 -1.06 2.53; Ir 0.90 -2.76 -1.39; Ir -1.97 -2.62 -0.83; Si -0.87 0.80 3.18; Si 2.14 -2.51 0.96; Si 2.50 -0.79 -2.24; Si -0.92 0.81 -3.27"}, "the highest saddle for travel in all three dimensions, in r²SCAN": {"on a hop in which": "the guest moves 2.12 Å and an atom of Si moves 1.31 Å", "form": "The guest lies 1.64 Å from the nearest site, which is one of Ir.", "guest's nearest atoms' distances, Å": {"Si": [2.09, 2.35], "Ir": [2.22, 2.22, 2.55]}, "guest's Bader charge, e": -1.02, "guest's Bader volume, Å³": 14.6, "quanta of the guest's vibrations across the path, meV": [35, 61], "relaxation volume, Å³": 19.6, "strain energy of the fixed cell, eV": 0.23, "atoms around the guest (x y z from it, Å)": "Si 1.72 0.00 -1.19; Ir 0.01 -2.20 0.29; Ir 0.01 2.20 0.29; Si -2.13 0.00 1.00; Ir -0.07 0.00 2.55; Si -1.00 1.66 -2.04; Si -1.00 -1.66 -2.04; Si 1.82 -1.78 1.86; Si 1.82 1.78 1.86; Ir -2.75 1.84 -0.34; Ir -2.75 -1.84 -0.34; Ir 2.80 1.93 -0.44; Ir 2.80 -1.93 -0.44; Ir 0.02 0.00 -3.44"}, "path": {"about": "These hops can be repeated without end, with any steps between forms that differ by under 0.35 Å, which are taken to have no barrier and aren't listed. Energies here are r²SCAN's with the quicker settings, which can be 0.1 eV or more off, over form A, which is the lowest. A form with no energy wasn't fully relaxed in DFT, and its shape may be a learned potential's.", "forms": {"A": {"energy, eV": 0.0, "form": "The guest lies 1.24 Å from the nearest site, which is one of Si. Site with no atom of its own within 0.7 Å: Si (1.2 Å from the guest). An atom of Si (2.1 Å from the guest) lies off the sites, or shares one.", "guest's nearest atoms' distances, Å": {"Si": [2.05], "Ir": [2.21, 2.21, 2.21]}}, "B": {"energy, eV": null, "form": "The guest is on a site of Si, 0.62 Å from its centre. An atom of Si (2.4 Å from the guest) lies off the sites, or shares one.", "guest's nearest atoms' distances, Å": {"Ir": [2.21, 2.33, 2.37], "Si": [2.38, 2.52]}}, "C": {"energy, eV": null, "form": "The guest lies 0.96 Å from the nearest site, which is one of Ir. Site with no atom of its own within 0.7 Å: Ir (1.0 Å from the guest). An atom of Ir (2.1 Å from the guest) lies off the sites, or shares one.", "guest's nearest atoms' distances, Å": {"Ir": [2.14, 2.32], "Si": [2.15, 2.19, 2.47]}}, "D": {"energy, eV": null, "form": "The guest lies 0.74 Å from the nearest site, which is one of Si. Site with no atom of its own within 0.7 Å: Si (0.7 Å from the guest). An atom of Si (2.3 Å from the guest) lies off the sites, or shares one.", "guest's nearest atoms' distances, Å": {"Ir": [2.24, 2.33], "Si": [2.28, 2.31, 2.32]}}}, "hops": [{"from": "A", "to": "B", "in which": "the guest moves 2.22 Å and an atom of Si moves 1.8 Å", "top, eV": 1.8}, {"from": "B", "to": "C", "in which": "an atom of Si moves 1.4 Å and the guest moves 1.22 Å", "top, eV": 1.85}, {"from": "C", "to": "D", "in which": "the guest moves 1.44 Å and an atom of Si moves 1.23 Å", "top, eV": 1.7}, {"from": "D", "to": "C", "in which": "the guest moves 1.44 Å and an atom of Si moves 1.23 Å", "top, eV": 1.7}, {"from": "C", "to": "B", "in which": "an atom of Si moves 1.4 Å and the guest moves 1.22 Å", "top, eV": 1.85}, {"from": "B", "to": "A", "in which": "the guest moves 2.22 Å and an atom of Si moves 1.8 Å", "top, eV": 1.8}]}, "notes_on_the_results": {"doubts": ["At a limiting saddle it's mostly the host's atoms that move, so its prefactor assumes a quantum of 20 meV for them."]}, "run_times": ["a perfect crystal, relaxed in r²SCAN in VASP, 4 runs (1 to 8 atoms): 74 to 867 s each on 32 vCPUs (AMD EPYC, Intel Xeon).", "a perfect crystal, relaxed in PBEsol in VASP, 3 runs (1 to 8 atoms): 35 to 683 s each on 32 vCPUs (AMD EPYC).", "a perfect crystal, relaxed in RPBE in VASP, 3 runs (1 to 8 atoms): 33 to 605 s each on 32 vCPUs (AMD EPYC, Intel Xeon).", "a perfect crystal, relaxed in r²SCAN+rVV10 in VASP, 3 runs (1 to 8 atoms): 77 to 1,125 s each on 32 vCPUs (AMD EPYC).", "a reference gas, relaxed in r²SCAN in VASP, with its vibrations, 3 runs (2 to 3 atoms): 197 to 384 s each on 16 vCPUs (AMD EPYC).", "a reference gas, relaxed in PBEsol in VASP, with its vibrations, 3 runs (2 to 3 atoms): 159 to 232 s each on 16 vCPUs (AMD EPYC).", "a reference gas, relaxed in RPBE in VASP, with its vibrations, 3 runs (2 to 3 atoms): 90 to 222 s each on 16 vCPUs (AMD EPYC, Intel Xeon).", "a reference gas, relaxed in r²SCAN+rVV10 in VASP, with its vibrations, 3 runs (2 to 3 atoms): 550 to 1,131 s each on 16 vCPUs (AMD EPYC, Intel Xeon).", "single points in r²SCAN and r²SCAN+rVV10 in VASP, with Bader charges by critic2, and r²SCAN's levels on the fine mesh, 7 runs (96 to 97 atoms): 1,524 to 5,125 s each on 32 vCPUs (AMD EPYC, Intel Xeon).", "a PBEsol single point in VASP, on the coarse mesh, 7 runs (96 to 97 atoms): 363 to 914 s each on 16 vCPUs (AMD EPYC).", "a RPBE single point in VASP, on the coarse mesh, 7 runs (96 to 97 atoms): 437 to 672 s each on 16 vCPUs (AMD EPYC, Intel Xeon).", "a search for forms and paths with the learned potential PET-OMat-S 1.0, which only proposes structures (97 atoms): 1,291 s on 8 vCPUs (AMD EPYC).", "a search for forms and paths with the learned potential PET-MAD-S 1.6, which only proposes structures (97 atoms): 2,098 s on 8 vCPUs (AMD EPYC).", "the choice of the next runs, with any further paths from the learned potential PET-OMat-S 1.0, 9 runs: 1 to 346 s each on 4 vCPUs (AMD EPYC, Intel Xeon).", "a r²SCAN single point in VASP, to screen a proposed structure, 84 runs (97 atoms): 305 to 1,325 s each on 16 vCPUs (AMD EPYC, Intel Xeon).", "a r²SCAN relaxation in VASP, with the guest's force constants (97 atoms): 1,573 s on 32 vCPUs (Intel Xeon).", "a r²SCAN search for a saddle in VASP, with the guest's force constants and a descent to its ends, 7 runs (97 atoms): 1,880 to 14,060 s each on 32 vCPUs (AMD EPYC, Intel Xeon).", "PBEsol single points in VASP, with and without spin, 2 runs (97 atoms): 1,150 to 1,152 s each on 16 vCPUs (AMD EPYC)."]}